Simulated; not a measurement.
{"series": "Au clusters on monolayer 1T-HfS₂", "what_changes": "the number of atoms", "about": "These values are gathered from the members' own records, and the series may have further members that aren't given here. A pair of members is compared in the methods that have both. The methods disagree on it if two put it in opposite orders, each by more than any stated margin, and it's otherwise too close to tell if one is within that margin. Signs are counted likewise. A percentage is null where the mean size is within the margin. Agreement between methods doesn't show that they're right.", "quantities": [{"quantity": "heaped less flat, for the whole cluster (positive if flat is lower), in eV", "methods_and_checks": ["Slab DFT in our DFT code, on the lowest flat and heaped clusters that a search with learned potentials and DFT found. Each semilocal method relaxed those, and any hybrid's or VASP's values are single points. A positive binding is a gain. One that breaks or much stretches a bond of the slab counts as reacted, and is used only where no other was found, or where most clusters react. A cluster is heaped if an atom sits on top of others, or stands over 1.2 Å above one and clearly further from the slab, so an upright one counts. Any other is called flat, and can be tilted, puckered or even three-dimensional. Either may be a saddle. This method missed our own marks against measurements. In r²SCAN+rVV10, dimers' binding on metals had a median error of 47% (0.09 eV; always guessing the measured median gives 34%), too strong in 6 of 14, with the right sign in 10 of 11 changes over 0.1 eV. Lone atoms' binding, nearly all on metals, had a median error of 26% (0.53 eV; always guessing the measured median gives 15%), too strong in 21 of 26, with the right sign in 48 of 62 changes over 0.1 eV. Whether the flat cluster of six is the lower gave the observed wetting in 50 of 59 pairs, and wrongly said 'wets' in 9 and 'does not wet' in 0, while guessing that metals alone are wetted gets 50. No nitride, silica or passivated face was among these. The search can miss a form's lowest cluster, and the slab, its mesh or a sheet's cell can be too small. A search of twice the effort from another seed, on 25 random pairs whose surface mostly stays intact, ended over 0.1 eV lower for 8 of 129 structures and as much higher for 1 (by at most 1.2 eV, or 11% of that one's binding against free atoms). It found 6 forms that the first hadn't, and missed 3. With a denser mesh (and a metal one layer thicker) or a wider sheet, the binding per atom of 12 clusters of four against free atoms moved by at most 0.09 eV (2%). Heaped less flat moved by at most 0.11 eV (10% of its mean size), but for one case whose new search missed the lowest heap, by 2.0 eV."], "members": [{"member": "2 atoms", "note": "Its own record lists doubts.", "r²SCAN+rVV10": -0.18, "PBEsol": 0.02, "rev-vdW-DF2": -0.22, "HSE06+D3(BJ)": -0.16}, {"member": "5 atoms", "note": "Its flat form's atoms differ in height by 1.1 Å, so that form isn't a level layer. Its own record lists doubts.", "r²SCAN+rVV10": -0.56, "PBEsol": -0.56, "rev-vdW-DF2": -0.58}, {"member": "6 atoms", "note": "Its flat form's atoms differ in height by 0.9 Å, so that form isn't a level layer. Its own record lists doubts.", "r²SCAN+rVV10": -0.07, "PBEsol": -0.11, "rev-vdW-DF2": -0.11, "HSE06+D3(BJ)": 0.23}], "agreement": {"margin": 0.05, "all methods": {"on_each_member's_sign": {"agree": 1, "disagree": 1, "too_close_to_tell": 1}, "on_each_pair's_order": {"agree": 2, "disagree": 1}}, "PBEsol against r²SCAN+rVV10": {"on_each_member's_sign": {"agree": 2, "disagree": 0, "too_close_to_tell": 1}, "on_each_pair's_order": {"agree": 2, "disagree": 1}, "mean_difference": 0.0533, "mean_absolute_difference_as_percent_of_the_mean_size": 29.6, "mean_absolute_difference_in_changes_between_members_as_percent_of_their_mean_size": 49.0}, "rev-vdW-DF2 against r²SCAN+rVV10": {"on_each_member's_sign": {"agree": 3, "disagree": 0}, "on_each_pair's_order": {"agree": 3, "disagree": 0}, "mean_difference": -0.0333, "mean_absolute_difference_as_percent_of_the_mean_size": 12.3, "mean_absolute_difference_in_changes_between_members_as_percent_of_their_mean_size": 4.1}, "HSE06+D3(BJ) against r²SCAN+rVV10": {"on_each_member's_sign": {"agree": 1, "disagree": 1}, "on_each_pair's_order": {"agree": 1, "disagree": 0}, "mean_difference": 0.16, "mean_absolute_difference_as_percent_of_the_mean_size": 128.0, "mean_absolute_difference_in_changes_between_members_as_percent_of_their_mean_size": 254.5}}}, {"quantity": "binding of the last atom, against a lone adatom, in eV", "methods_and_checks": ["Slab DFT in our DFT code, on the lowest flat and heaped clusters that a search with learned potentials and DFT found. Each semilocal method relaxed those, and any hybrid's or VASP's values are single points. A positive binding is a gain. One that breaks or much stretches a bond of the slab counts as reacted, and is used only where no other was found, or where most clusters react. A cluster is heaped if an atom sits on top of others, or stands over 1.2 Å above one and clearly further from the slab, so an upright one counts. Any other is called flat, and can be tilted, puckered or even three-dimensional. Either may be a saddle. This method missed our own marks against measurements. In r²SCAN+rVV10, dimers' binding on metals had a median error of 47% (0.09 eV; always guessing the measured median gives 34%), too strong in 6 of 14, with the right sign in 10 of 11 changes over 0.1 eV. Lone atoms' binding, nearly all on metals, had a median error of 26% (0.53 eV; always guessing the measured median gives 15%), too strong in 21 of 26, with the right sign in 48 of 62 changes over 0.1 eV. Whether the flat cluster of six is the lower gave the observed wetting in 50 of 59 pairs, and wrongly said 'wets' in 9 and 'does not wet' in 0, while guessing that metals alone are wetted gets 50. No nitride, silica or passivated face was among these. The search can miss a form's lowest cluster, and the slab, its mesh or a sheet's cell can be too small. A search of twice the effort from another seed, on 25 random pairs whose surface mostly stays intact, ended over 0.1 eV lower for 8 of 129 structures and as much higher for 1 (by at most 1.2 eV, or 11% of that one's binding against free atoms). It found 6 forms that the first hadn't, and missed 3. With a denser mesh (and a metal one layer thicker) or a wider sheet, the binding per atom of 12 clusters of four against free atoms moved by at most 0.09 eV (2%). Heaped less flat moved by at most 0.11 eV (10% of its mean size), but for one case whose new search missed the lowest heap, by 2.0 eV."], "members": [{"member": "2 atoms", "note": "Its own record lists doubts.", "r²SCAN+rVV10": 1.48, "PBEsol": 0.53, "rev-vdW-DF2": 1.35, "HSE06+D3(BJ)": 1.55}, {"member": "3 atoms", "note": "Its own record lists doubts.", "r²SCAN+rVV10": 1.51, "PBEsol": 1.06, "rev-vdW-DF2": 1.35}, {"member": "4 atoms", "note": "Its own record lists doubts.", "r²SCAN+rVV10": 1.36, "PBEsol": 0.75, "rev-vdW-DF2": 1.17}, {"member": "5 atoms", "note": "Its flat form's atoms differ in height by 1.1 Å, so that form isn't a level layer. Its own record lists doubts.", "r²SCAN+rVV10": 1.71, "PBEsol": 1.32, "rev-vdW-DF2": 1.53}, {"member": "6 atoms", "note": "Its flat form's atoms differ in height by 0.9 Å, so that form isn't a level layer. Its own record lists doubts.", "r²SCAN+rVV10": 1.55, "PBEsol": 0.98, "rev-vdW-DF2": 1.33}], "agreement": {"margin": 0.05, "all methods": {"on_each_member's_sign": {"agree": 5, "disagree": 0}, "on_each_pair's_order": {"agree": 6, "disagree": 1, "too_close_to_tell": 3}}, "PBEsol against r²SCAN+rVV10": {"on_each_member's_sign": {"agree": 5, "disagree": 0}, "on_each_pair's_order": {"agree": 7, "disagree": 1, "too_close_to_tell": 2}, "mean_difference": -0.594, "mean_absolute_difference_as_percent_of_the_mean_size": 39.0, "mean_absolute_difference_in_changes_between_members_as_percent_of_their_mean_size": 166.2}, "rev-vdW-DF2 against r²SCAN+rVV10": {"on_each_member's_sign": {"agree": 5, "disagree": 0}, "on_each_pair's_order": {"agree": 7, "disagree": 0, "too_close_to_tell": 3}, "mean_difference": -0.176, "mean_absolute_difference_as_percent_of_the_mean_size": 11.6, "mean_absolute_difference_in_changes_between_members_as_percent_of_their_mean_size": 27.3}}}, {"quantity": "energy per atom over the bulk metal, in eV", "methods_and_checks": ["Slab DFT in our DFT code, on the lowest flat and heaped clusters that a search with learned potentials and DFT found. Each semilocal method relaxed those, and any hybrid's or VASP's values are single points. A positive binding is a gain. One that breaks or much stretches a bond of the slab counts as reacted, and is used only where no other was found, or where most clusters react. A cluster is heaped if an atom sits on top of others, or stands over 1.2 Å above one and clearly further from the slab, so an upright one counts. Any other is called flat, and can be tilted, puckered or even three-dimensional. Either may be a saddle. This method missed our own marks against measurements. In r²SCAN+rVV10, dimers' binding on metals had a median error of 47% (0.09 eV; always guessing the measured median gives 34%), too strong in 6 of 14, with the right sign in 10 of 11 changes over 0.1 eV. Lone atoms' binding, nearly all on metals, had a median error of 26% (0.53 eV; always guessing the measured median gives 15%), too strong in 21 of 26, with the right sign in 48 of 62 changes over 0.1 eV. Whether the flat cluster of six is the lower gave the observed wetting in 50 of 59 pairs, and wrongly said 'wets' in 9 and 'does not wet' in 0, while guessing that metals alone are wetted gets 50. No nitride, silica or passivated face was among these. The search can miss a form's lowest cluster, and the slab, its mesh or a sheet's cell can be too small. A search of twice the effort from another seed, on 25 random pairs whose surface mostly stays intact, ended over 0.1 eV lower for 8 of 129 structures and as much higher for 1 (by at most 1.2 eV, or 11% of that one's binding against free atoms). It found 6 forms that the first hadn't, and missed 3. With a denser mesh (and a metal one layer thicker) or a wider sheet, the binding per atom of 12 clusters of four against free atoms moved by at most 0.09 eV (2%). Heaped less flat moved by at most 0.11 eV (10% of its mean size), but for one case whose new search missed the lowest heap, by 2.0 eV."], "members": [{"member": "2 atoms", "note": "Its own record lists doubts.", "r²SCAN+rVV10": 1.84, "PBEsol": 1.68, "rev-vdW-DF2": 1.53}, {"member": "3 atoms", "note": "Its own record lists doubts.", "r²SCAN+rVV10": 1.58, "PBEsol": 1.41, "rev-vdW-DF2": 1.31}, {"member": "4 atoms", "note": "Its own record lists doubts.", "r²SCAN+rVV10": 1.49, "PBEsol": 1.36, "rev-vdW-DF2": 1.24}, {"member": "5 atoms", "note": "Its flat form's atoms differ in height by 1.1 Å, so that form isn't a level layer. Its own record lists doubts.", "r²SCAN+rVV10": 1.37, "PBEsol": 1.21, "rev-vdW-DF2": 1.13}, {"member": "6 atoms", "note": "Its flat form's atoms differ in height by 0.9 Å, so that form isn't a level layer. Its own record lists doubts.", "r²SCAN+rVV10": 1.31, "PBEsol": 1.17, "rev-vdW-DF2": 1.09}], "agreement": {"margin": 0.04, "all methods": {"on_each_member's_sign": {"agree": 5, "disagree": 0}, "on_each_pair's_order": {"agree": 9, "disagree": 0, "too_close_to_tell": 1}}, "PBEsol against r²SCAN+rVV10": {"on_each_member's_sign": {"agree": 5, "disagree": 0}, "on_each_pair's_order": {"agree": 9, "disagree": 0, "too_close_to_tell": 1}, "mean_difference": -0.152, "mean_absolute_difference_as_percent_of_the_mean_size": 10.0, "mean_absolute_difference_in_changes_between_members_as_percent_of_their_mean_size": 7.9}, "rev-vdW-DF2 against r²SCAN+rVV10": {"on_each_member's_sign": {"agree": 5, "disagree": 0}, "on_each_pair's_order": {"agree": 9, "disagree": 0, "too_close_to_tell": 1}, "mean_difference": -0.258, "mean_absolute_difference_as_percent_of_the_mean_size": 17.0, "mean_absolute_difference_in_changes_between_members_as_percent_of_their_mean_size": 16.5}}}]}